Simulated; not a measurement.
{"series": "Adsorption of the fluoromethanes on hydroxylated wurtzite ZnO(0001), with 5.6 bridging OH per nm²", "what_changes": "the number of F", "about": "These values are gathered from the members' own records, and the series may have further members that aren't given here. A pair of members is compared in the methods that have both. The methods disagree on it if two put it in opposite orders, each by more than any stated margin, and it's otherwise too close to tell if one is within that margin. Signs are counted likewise. A percentage is null where the mean size is within the margin. Agreement between methods doesn't show that they're right.", "quantities": [{"quantity": "adsorption energy, in eV", "methods_and_checks": ["Plane-wave PAW DFT, with one adsorbate in a periodic slab's cell. A learned potential proposed the poses, r²SCAN+rVV10 relaxed the best, and the other functionals took its lowest structure, which they relaxed again on metals and left as it was elsewhere, so another form may be lower in them. Each value is for the lowest structure found in which the adsorbate stays whole, counted from the clean slab and the free adsorbate, and is negative for binding. A member that reacted in every start, or in effect in its lowest structure, is missing. Reactions weren't searched for and no barrier was calculated, so a member with no remark on a lower product may be only metastable too. Members can also differ in their cell, as each one's coverage shows, and unlike surfaces in their slab's thickness and in how fully they're ended."], "members": [{"member": "CH4", "note": "0.9 per nm²; no bond to the surface; its class is unchecked against measurements", "r²SCAN+rVV10": -0.24, "rev-vdW-DF2": -0.14, "RPBE-D3": -0.27, "HSE06-D3": -0.23, "ωB97M-V": -0.24}, {"member": "CHF3", "note": "0.9 per nm²; no bond to the surface, with 1 Zn–O bond of the slab opened; its class is unchecked against measurements", "r²SCAN+rVV10": -0.42, "rev-vdW-DF2": -0.3, "RPBE-D3": -0.38, "HSE06-D3": -0.34, "ωB97M-V": -0.4}, {"member": "CF4", "note": "0.9 per nm²; no bond to the surface; its class is unchecked against measurements", "r²SCAN+rVV10": -0.32, "rev-vdW-DF2": -0.17, "RPBE-D3": -0.15, "HSE06-D3": -0.19, "ωB97M-V": -0.3}], "agreement": {"margin": 0.05, "all methods": {"on_each_member's_sign": {"agree": 3, "disagree": 0}, "on_each_pair's_order": {"agree": 2, "disagree": 1}}, "rev-vdW-DF2 against r²SCAN+rVV10": {"on_each_member's_sign": {"agree": 3, "disagree": 0}, "on_each_pair's_order": {"agree": 2, "disagree": 0, "too_close_to_tell": 1}, "mean_difference": 0.123, "mean_absolute_difference_as_percent_of_the_mean_size": 37.8, "mean_absolute_difference_in_changes_between_members_as_percent_of_their_mean_size": 27.8}, "RPBE-D3 against r²SCAN+rVV10": {"on_each_member's_sign": {"agree": 3, "disagree": 0}, "on_each_pair's_order": {"agree": 2, "disagree": 1}, "mean_difference": 0.06, "mean_absolute_difference_as_percent_of_the_mean_size": 24.5, "mean_absolute_difference_in_changes_between_members_as_percent_of_their_mean_size": 111.1}, "HSE06-D3 against r²SCAN+rVV10": {"on_each_member's_sign": {"agree": 3, "disagree": 0}, "on_each_pair's_order": {"agree": 2, "disagree": 0, "too_close_to_tell": 1}, "mean_difference": 0.0733, "mean_absolute_difference_as_percent_of_the_mean_size": 22.4, "mean_absolute_difference_in_changes_between_members_as_percent_of_their_mean_size": 66.7}, "ωB97M-V against r²SCAN+rVV10": {"on_each_member's_sign": {"agree": 3, "disagree": 0}, "on_each_pair's_order": {"agree": 3, "disagree": 0}, "mean_difference": 0.0133, "mean_absolute_difference_as_percent_of_the_mean_size": 4.1, "mean_absolute_difference_in_changes_between_members_as_percent_of_their_mean_size": 11.1}}}]}